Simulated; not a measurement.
{"series": "Selective deposition: each precursor on a layer of SiPh(OMe)₃ [trimethoxy(phenyl)silane] on amorphous HfO₂ with 6.7 OH per nm²", "what_changes": "the precursor", "about": "These values are gathered from the members' own records, and the series may have further members that aren't given here. A pair of members is compared in the methods that have both. The methods disagree on it if two put it in opposite orders, each by more than any stated margin, and it's otherwise too close to tell if one is within that margin. Signs are counted likewise. A percentage is null where the mean size is within the margin. Agreement between methods doesn't show that they're right.", "quantities": [{"quantity": "the whole precursor's adsorption energy on the full layer, in eV", "methods_and_checks": ["Plane-wave PAW DFT on slabs in the DFT code. Learned potentials proposed the structures, r²SCAN+rVV10 converged them, and any other method is a single point on those. Energies have no zero-point terms. Each member has the fastest of its searched reactions, by transition-state theory at 250 °C and 10 Pa, so the sort can change along the series. A product can fall back until its by-product leaves, or until a further step uses it up, which is assumed to take a second. An H atom that splits off an arriving molecule on a metal is assumed not to return. The layer is one packing in a small periodic cell, on an ideal slab, and a missing molecule repeats in every cell. A real layer has a range of gaps, and boundaries and dirt, and can spread aside to make room. A co-reactant can also change it, as by hydrolysing a silane's remaining ligands. So these numbers don't say whether a real film grows. No barrier in a layer has been checked against a measurement. Forty cases on layers were searched again, from another seed and with twice the effort. In r²SCAN+rVV10, 76 bound states moved by 0.06 eV on average (5% of the binding), and three were lower by 0.2 to 0.9 eV. 126 reactions' tops moved by 0.15 eV (13% of their mean distance from the gas's level): 12 were lower by 0.2 to 1.3 eV, and 14 higher by 0.2 to 1.0. So the fastest rate at 250 °C moved over a hundredfold on 17 of 75 faces. Both searches share their potentials and their rules for sites, and can miss the same path. These are calculated steps on ideal slabs, and no forecast of whether or where a film grows, even where the methods agree. A rule that we built on such steps called 22 of 50 published cases of selective deposition rightly (44%), where always saying “no selectivity” gets 25."], "members": [{"member": "Hf(NMe₂)₄ [tetrakis(dimethylamido)hafnium]", "r²SCAN+rVV10": -0.86, "rev-vdW-DF2": -0.71, "optB88-vdW": -1.1, "HSE06-D3(BJ)": -0.88, "ωB97M-V": -0.98}, {"member": "HfCl₄ [hafnium tetrachloride]", "r²SCAN+rVV10": -0.99, "rev-vdW-DF2": -0.73, "optB88-vdW": -0.97, "HSE06-D3(BJ)": -1.05, "ωB97M-V": -1.17}, {"member": "HfCp(NMe₂)₃ [(cyclopentadienyl)tris(dimethylamido)hafnium]", "r²SCAN+rVV10": -0.79, "rev-vdW-DF2": -0.72, "optB88-vdW": -1.06, "HSE06-D3(BJ)": -0.84, "ωB97M-V": -0.91}], "agreement": {"margin": 0.1, "all methods": {"on_each_member's_sign": {"agree": 3, "disagree": 0}, "on_each_pair's_order": {"agree": 0, "disagree": 1, "too_close_to_tell": 2}}, "rev-vdW-DF2 against r²SCAN+rVV10": {"on_each_member's_sign": {"agree": 3, "disagree": 0}, "on_each_pair's_order": {"agree": 0, "disagree": 0, "too_close_to_tell": 3}, "mean_difference": 0.16, "mean_absolute_difference_as_percent_of_the_mean_size": 18.2, "mean_absolute_difference_in_changes_between_members_as_percent_of_their_mean_size": 95.0}, "optB88-vdW against r²SCAN+rVV10": {"on_each_member's_sign": {"agree": 3, "disagree": 0}, "on_each_pair's_order": {"agree": 0, "disagree": 1, "too_close_to_tell": 2}, "mean_difference": -0.163, "mean_absolute_difference_as_percent_of_the_mean_size": 20.1, "mean_absolute_difference_in_changes_between_members_as_percent_of_their_mean_size": 145.0}, "HSE06-D3(BJ) against r²SCAN+rVV10": {"on_each_member's_sign": {"agree": 3, "disagree": 0}, "on_each_pair's_order": {"agree": 2, "disagree": 0, "too_close_to_tell": 1}, "mean_difference": -0.0433, "mean_absolute_difference_as_percent_of_the_mean_size": 4.9, "mean_absolute_difference_in_changes_between_members_as_percent_of_their_mean_size": 20.0}, "ωB97M-V against r²SCAN+rVV10": {"on_each_member's_sign": {"agree": 3, "disagree": 0}, "on_each_pair's_order": {"agree": 2, "disagree": 0, "too_close_to_tell": 1}, "mean_difference": -0.14, "mean_absolute_difference_as_percent_of_the_mean_size": 15.9, "mean_absolute_difference_in_changes_between_members_as_percent_of_their_mean_size": 30.0}}}, {"quantity": "the energy of the fastest reaction's top on the full layer, from the reactants, in eV", "methods_and_checks": ["Plane-wave PAW DFT on slabs in the DFT code. Learned potentials proposed the structures, r²SCAN+rVV10 converged them, and any other method is a single point on those. Energies have no zero-point terms. Each member has the fastest of its searched reactions, by transition-state theory at 250 °C and 10 Pa, so the sort can change along the series. A product can fall back until its by-product leaves, or until a further step uses it up, which is assumed to take a second. An H atom that splits off an arriving molecule on a metal is assumed not to return. The layer is one packing in a small periodic cell, on an ideal slab, and a missing molecule repeats in every cell. A real layer has a range of gaps, and boundaries and dirt, and can spread aside to make room. A co-reactant can also change it, as by hydrolysing a silane's remaining ligands. So these numbers don't say whether a real film grows. No barrier in a layer has been checked against a measurement. Forty cases on layers were searched again, from another seed and with twice the effort. In r²SCAN+rVV10, 76 bound states moved by 0.06 eV on average (5% of the binding), and three were lower by 0.2 to 0.9 eV. 126 reactions' tops moved by 0.15 eV (13% of their mean distance from the gas's level): 12 were lower by 0.2 to 1.3 eV, and 14 higher by 0.2 to 1.0. So the fastest rate at 250 °C moved over a hundredfold on 17 of 75 faces. Both searches share their potentials and their rules for sites, and can miss the same path. These are calculated steps on ideal slabs, and no forecast of whether or where a film grows, even where the methods agree. A rule that we built on such steps called 22 of 50 published cases of selective deposition rightly (44%), where always saying “no selectivity” gets 25."], "members": [{"member": "Hf(NMe₂)₄ [tetrakis(dimethylamido)hafnium]", "note": "Hf(NMe₂)₄ → HfC₈H₂₄N₄(H)*, with what it took from the face in brackets. Its product has a HfC₈H₂₅N₄ with no bond to the face or the layer. Whether that would stay wasn't calculated. Somewhere on its path other bonds changed too, or an inhibitor was pushed up.", "r²SCAN+rVV10": 0.77, "rev-vdW-DF2": 0.93, "optB88-vdW": 0.57, "HSE06-D3(BJ)": 0.91, "ωB97M-V": 0.76}, {"member": "HfCl₄ [hafnium tetrachloride]", "note": "O–H* + HfCl₄ → O–HfCl₃* + HCl. Somewhere on its path other bonds changed too, or an inhibitor was pushed up.", "r²SCAN+rVV10": 0.39, "rev-vdW-DF2": 0.64, "optB88-vdW": 0.36, "HSE06-D3(BJ)": 0.3, "ωB97M-V": 0.24}, {"member": "HfCp(NMe₂)₃ [(cyclopentadienyl)tris(dimethylamido)hafnium]", "note": "[C₈H₁₁O₂Si]* + HfCp(NMe₂)₃ → NMe₂* + [C₈H₁₁O₂Si]Hf(C₅H₅)(NMe₂)₂*, where the inhibitor's group is in square brackets. Its top is a constrained structure, and no saddle. Somewhere on its path other bonds changed too, or an inhibitor was pushed up.", "rev-vdW-DF2": 3.53, "optB88-vdW": 3.05, "HSE06-D3(BJ)": 3.4, "ωB97M-V": 2.86}]}, {"quantity": "the whole precursor's adsorption energy on the layer with one molecule missing, in eV", "methods_and_checks": ["Plane-wave PAW DFT on slabs in the DFT code. Learned potentials proposed the structures, r²SCAN+rVV10 converged them, and any other method is a single point on those. Energies have no zero-point terms. Each member has the fastest of its searched reactions, by transition-state theory at 250 °C and 10 Pa, so the sort can change along the series. A product can fall back until its by-product leaves, or until a further step uses it up, which is assumed to take a second. An H atom that splits off an arriving molecule on a metal is assumed not to return. The layer is one packing in a small periodic cell, on an ideal slab, and a missing molecule repeats in every cell. A real layer has a range of gaps, and boundaries and dirt, and can spread aside to make room. A co-reactant can also change it, as by hydrolysing a silane's remaining ligands. So these numbers don't say whether a real film grows. No barrier in a layer has been checked against a measurement. Forty cases on layers were searched again, from another seed and with twice the effort. In r²SCAN+rVV10, 76 bound states moved by 0.06 eV on average (5% of the binding), and three were lower by 0.2 to 0.9 eV. 126 reactions' tops moved by 0.15 eV (13% of their mean distance from the gas's level): 12 were lower by 0.2 to 1.3 eV, and 14 higher by 0.2 to 1.0. So the fastest rate at 250 °C moved over a hundredfold on 17 of 75 faces. Both searches share their potentials and their rules for sites, and can miss the same path. These are calculated steps on ideal slabs, and no forecast of whether or where a film grows, even where the methods agree. A rule that we built on such steps called 22 of 50 published cases of selective deposition rightly (44%), where always saying “no selectivity” gets 25."], "members": [{"member": "Hf(NMe₂)₄ [tetrakis(dimethylamido)hafnium]", "r²SCAN+rVV10": -0.97, "rev-vdW-DF2": -0.82, "optB88-vdW": -1.25, "HSE06-D3(BJ)": -1.05, "ωB97M-V": -1.11}, {"member": "HfCl₄ [hafnium tetrachloride]", "r²SCAN+rVV10": -2.51, "rev-vdW-DF2": -2.1, "optB88-vdW": -2.47, "HSE06-D3(BJ)": -2.6, "ωB97M-V": -2.8}, {"member": "HfCp(NMe₂)₃ [(cyclopentadienyl)tris(dimethylamido)hafnium]", "r²SCAN+rVV10": -1.1, "rev-vdW-DF2": -0.95, "optB88-vdW": -1.39, "HSE06-D3(BJ)": -1.15, "ωB97M-V": -1.26}], "agreement": {"margin": 0.1, "all methods": {"on_each_member's_sign": {"agree": 3, "disagree": 0}, "on_each_pair's_order": {"agree": 2, "disagree": 0, "too_close_to_tell": 1}}, "rev-vdW-DF2 against r²SCAN+rVV10": {"on_each_member's_sign": {"agree": 3, "disagree": 0}, "on_each_pair's_order": {"agree": 3, "disagree": 0}, "mean_difference": 0.237, "mean_absolute_difference_as_percent_of_the_mean_size": 15.5, "mean_absolute_difference_in_changes_between_members_as_percent_of_their_mean_size": 16.9}, "optB88-vdW against r²SCAN+rVV10": {"on_each_member's_sign": {"agree": 3, "disagree": 0}, "on_each_pair's_order": {"agree": 3, "disagree": 0}, "mean_difference": -0.177, "mean_absolute_difference_as_percent_of_the_mean_size": 13.3, "mean_absolute_difference_in_changes_between_members_as_percent_of_their_mean_size": 21.4}, "HSE06-D3(BJ) against r²SCAN+rVV10": {"on_each_member's_sign": {"agree": 3, "disagree": 0}, "on_each_pair's_order": {"agree": 2, "disagree": 0, "too_close_to_tell": 1}, "mean_difference": -0.0733, "mean_absolute_difference_as_percent_of_the_mean_size": 4.8, "mean_absolute_difference_in_changes_between_members_as_percent_of_their_mean_size": 2.6}, "ωB97M-V against r²SCAN+rVV10": {"on_each_member's_sign": {"agree": 3, "disagree": 0}, "on_each_pair's_order": {"agree": 3, "disagree": 0}, "mean_difference": -0.197, "mean_absolute_difference_as_percent_of_the_mean_size": 12.9, "mean_absolute_difference_in_changes_between_members_as_percent_of_their_mean_size": 9.7}}}, {"quantity": "the energy of the fastest reaction's top on the layer with one molecule missing, from the reactants, in eV", "methods_and_checks": ["Plane-wave PAW DFT on slabs in the DFT code. Learned potentials proposed the structures, r²SCAN+rVV10 converged them, and any other method is a single point on those. Energies have no zero-point terms. Each member has the fastest of its searched reactions, by transition-state theory at 250 °C and 10 Pa, so the sort can change along the series. A product can fall back until its by-product leaves, or until a further step uses it up, which is assumed to take a second. An H atom that splits off an arriving molecule on a metal is assumed not to return. The layer is one packing in a small periodic cell, on an ideal slab, and a missing molecule repeats in every cell. A real layer has a range of gaps, and boundaries and dirt, and can spread aside to make room. A co-reactant can also change it, as by hydrolysing a silane's remaining ligands. So these numbers don't say whether a real film grows. No barrier in a layer has been checked against a measurement. Forty cases on layers were searched again, from another seed and with twice the effort. In r²SCAN+rVV10, 76 bound states moved by 0.06 eV on average (5% of the binding), and three were lower by 0.2 to 0.9 eV. 126 reactions' tops moved by 0.15 eV (13% of their mean distance from the gas's level): 12 were lower by 0.2 to 1.3 eV, and 14 higher by 0.2 to 1.0. So the fastest rate at 250 °C moved over a hundredfold on 17 of 75 faces. Both searches share their potentials and their rules for sites, and can miss the same path. These are calculated steps on ideal slabs, and no forecast of whether or where a film grows, even where the methods agree. A rule that we built on such steps called 22 of 50 published cases of selective deposition rightly (44%), where always saying “no selectivity” gets 25."], "members": [{"member": "Hf(NMe₂)₄ [tetrakis(dimethylamido)hafnium]", "note": "O–H* + Hf(NMe₂)₄ → O–Hf(NMe₂)₃* + HNMe₂. Somewhere on its path other bonds changed too, or an inhibitor was pushed up.", "r²SCAN+rVV10": -0.01, "rev-vdW-DF2": 0.13, "optB88-vdW": -0.37, "HSE06-D3(BJ)": 0.06, "ωB97M-V": -0.09}, {"member": "HfCl₄ [hafnium tetrachloride]", "note": "O–H* + HfCl₄ → O–HfCl₃* + HCl. Somewhere on its path other bonds changed too, or an inhibitor was pushed up.", "r²SCAN+rVV10": -0.79, "rev-vdW-DF2": -0.48, "optB88-vdW": -0.73, "HSE06-D3(BJ)": -0.84, "ωB97M-V": -0.92}, {"member": "HfCp(NMe₂)₃ [(cyclopentadienyl)tris(dimethylamido)hafnium]", "note": "O–H* + HfCp(NMe₂)₃ → O–Hf(C₅H₅)(NMe₂)₂* + HNMe₂. Its top is a constrained structure, and no saddle. Somewhere on its path other bonds changed too, or an inhibitor was pushed up.", "r²SCAN+rVV10": 0.26, "rev-vdW-DF2": 0.45, "optB88-vdW": -0.07, "HSE06-D3(BJ)": 0.32, "ωB97M-V": 0.08}], "agreement": {"margin": 0.1, "all methods": {"on_each_member's_sign": {"agree": 1, "disagree": 1, "too_close_to_tell": 1}, "on_each_pair's_order": {"agree": 3, "disagree": 0}}, "rev-vdW-DF2 against r²SCAN+rVV10": {"on_each_member's_sign": {"agree": 2, "disagree": 0, "too_close_to_tell": 1}, "on_each_pair's_order": {"agree": 3, "disagree": 0}, "mean_difference": 0.213, "mean_absolute_difference_as_percent_of_the_mean_size": 60.4, "mean_absolute_difference_in_changes_between_members_as_percent_of_their_mean_size": 16.2}, "optB88-vdW against r²SCAN+rVV10": {"on_each_member's_sign": {"agree": 1, "disagree": 0, "too_close_to_tell": 2}, "on_each_pair's_order": {"agree": 3, "disagree": 0}, "mean_difference": -0.21, "mean_absolute_difference_as_percent_of_the_mean_size": 70.8, "mean_absolute_difference_in_changes_between_members_as_percent_of_their_mean_size": 40.0}, "HSE06-D3(BJ) against r²SCAN+rVV10": {"on_each_member's_sign": {"agree": 2, "disagree": 0, "too_close_to_tell": 1}, "on_each_pair's_order": {"agree": 3, "disagree": 0}, "mean_difference": 0.0267, "mean_absolute_difference_as_percent_of_the_mean_size": 17.0, "mean_absolute_difference_in_changes_between_members_as_percent_of_their_mean_size": 11.4}, "ωB97M-V against r²SCAN+rVV10": {"on_each_member's_sign": {"agree": 1, "disagree": 0, "too_close_to_tell": 2}, "on_each_pair's_order": {"agree": 3, "disagree": 0}, "mean_difference": -0.13, "mean_absolute_difference_as_percent_of_the_mean_size": 36.8, "mean_absolute_difference_in_changes_between_members_as_percent_of_their_mean_size": 9.5}}}]}